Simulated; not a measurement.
{"material": "P6₃mc CdSe(10-10) on P-3m1 GeSb₄Te₇(0001)", "family": "junctions of semiconductors and insulators", "design": {"substrate": "GeSb4Te7", "film": "CdSe", "fit": 1}, "method": "Our DFT code. r²SCAN+rVV10 with PAW at 480 eV and a dipole correction, on two stoichiometric slabs that meet at one interface, in vacuum. A metal's slab is about 12 Å thick, and another's about 18 to 22 Å, or less in the densest crystals. The learned potential PET-MAD, with D3, thins the strained film, relaxes each slab's far face, and searches the placings of a few stored endings. It moves a magnetic metal, and some other magnets, only as a whole, and those thin as a usual metal does. For up to three pairs of endings, DFT then relaxes up to 6 Å on each side of the interface, with the rest of the film rigid, and the same atoms of each slab alone. The values are those of the pair with the highest work of separation less the cost of its two cuts, which is the potential's less what the bare slabs gain in DFT. Band edges are the unstrained bulk crystals' in HSE06, plus spin–orbit shifts from r²SCAN in VASP where an element is as heavy as Cu (in a magnet, only with Se, Br, Te or I). They are lined up by the atoms' potentials in each slab's middle, and followed to the interface along any field there. Where a metal's carriers enter r²SCAN's own bands, they are read just behind the relaxed atoms. The crystals were relaxed once beforehand in VASP's r²SCAN+rVV10, and PET-MAD ranked their faces.", "check_against_measurements": {"summary": "The valence offsets were compared with published measurements on 103 pairs, whatever face was measured, and the conduction offsets on 40, many of them derived from measured gaps. They were 0.91 and 0.93 eV off (root mean square). Half of the valence offsets were within 0.38 eV, but 19 missed by over 1 eV, and the worst by 3.9 eV. Sorted afterwards, those with a face that is said to be made neutral by a partly filled plane, or with a warning of a field, did no better than predicting no change, and those with a gap of over 6 eV were about 1.2 eV off. The work and the dipole are unchecked. About a fifth of the library was added after this comparison: most of its magnets, ordered alloys and semimetals, every crystal of over 24 atoms, and those with Pr, Nd or a noble gas.", "properties": {"valence offset": {"bar": "missed, with a mean error in a change of 0.92 eV, against a bar of 0.35 and 1.76 for predicting no change", "least_change_taken_as_resolved": "0.95 eV"}, "conduction offset": {"bar": "missed, with a mean error in a change of 0.70 eV, against a bar of 0.35 and 1.42 for predicting no change", "least_change_taken_as_resolved": "0.95 eV"}}}, "no_result": "The band edges of bulk GeSb₄Te₇ couldn't be calculated, so no DFT was run on the interface. The electrons did not reach self-consistency.", "run_times": ["structure search with the learned potential PET-MAD and D3 (48 atoms): 137 s on 16 vCPUs (AMD EPYC).", "r²SCAN+rVV10 potentials and edges of a bulk crystal in our DFT code, 2 runs (4 to 12 atoms): 6 to 17 s each on 16 vCPUs (AMD EPYC).", "HSE06 band edges of a bulk crystal in our DFT code, 2 runs (4 to 12 atoms): 26 to 36 s each on 16 vCPUs (AMD EPYC, Intel Xeon)."]}